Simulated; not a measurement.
{"series": "Adsorption of GeCl4 on Ru(0001)", "what_changes": "how the surface is ended", "about": "These values are gathered from the members' own records, and the series may have further members that aren't given here. A pair of members is compared in the methods that have both. The methods disagree on it if two put it in opposite orders, each by more than any stated margin, and it's otherwise too close to tell if one is within that margin. Signs are counted likewise. A percentage is null where the mean size is within the margin. Agreement between methods doesn't show that they're right.", "quantities": [{"quantity": "adsorption energy, in eV", "methods_and_checks": ["Plane-wave PAW DFT, with one adsorbate in a periodic slab's cell. A learned potential proposed the poses, r²SCAN+rVV10 relaxed the best, and the other functionals took its lowest structure, which they relaxed again on metals and left as it was elsewhere, so another form may be lower in them. Each value is for the lowest structure found in which the adsorbate stays whole, counted from the clean slab and the free adsorbate, and is negative for binding. A member that reacted in every start, or in effect in its lowest structure, is missing. Reactions weren't searched for and no barrier was calculated, so a member with no remark on a lower product may be only metastable too. Members can also differ in their cell, as each one's coverage shows, and unlike surfaces in their slab's thickness and in how fully they're ended."], "members": [{"member": "Ru(0001), with a full layer of H in fcc hollows", "note": "1.0 per nm²; no bond to the surface; its class is unchecked against measurements", "r²SCAN+rVV10": -0.46, "rev-vdW-DF2": -0.38, "vdW-DF2": -0.39}, {"member": "Ru(0001), with a quarter layer of O in hcp hollows (2×2)", "note": "1.0 per nm²; Cl bonded to the surface's Ru at 2.52 Å; the search also met a lower product of a reaction, at -3.42 eV in r²SCAN+rVV10; its class is unchecked against measurements", "r²SCAN+rVV10": -0.92, "rev-vdW-DF2": -0.78, "vdW-DF2": -0.65}], "agreement": {"margin": 0.05, "all methods": {"on_each_member's_sign": {"agree": 2, "disagree": 0}, "on_each_pair's_order": {"agree": 1, "disagree": 0}}, "rev-vdW-DF2 against r²SCAN+rVV10": {"on_each_member's_sign": {"agree": 2, "disagree": 0}, "on_each_pair's_order": {"agree": 1, "disagree": 0}, "mean_difference": 0.11, "mean_absolute_difference_as_percent_of_the_mean_size": 15.9, "mean_absolute_difference_in_changes_between_members_as_percent_of_their_mean_size": 13.0}, "vdW-DF2 against r²SCAN+rVV10": {"on_each_member's_sign": {"agree": 2, "disagree": 0}, "on_each_pair's_order": {"agree": 1, "disagree": 0}, "mean_difference": 0.17, "mean_absolute_difference_as_percent_of_the_mean_size": 24.6, "mean_absolute_difference_in_changes_between_members_as_percent_of_their_mean_size": 43.5}}}]}